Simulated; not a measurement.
{"series": "Adsorption of compounds of Ti on fluorinated α-Al₂O₃(0001), with 15.3 bridging F per nm²", "what_changes": "the ligands", "about": "These values are gathered from the members' own records, and the series may have further members that aren't given here. A pair of members is compared in the methods that have both. The methods disagree on it if two put it in opposite orders, each by more than any stated margin, and it's otherwise too close to tell if one is within that margin. Signs are counted likewise. A percentage is null where the mean size is within the margin. Agreement between methods doesn't show that they're right.", "quantities": [{"quantity": "adsorption energy, in eV", "methods_and_checks": ["Plane-wave PAW DFT, with one adsorbate in a periodic slab's cell. A learned potential proposed the poses, r²SCAN+rVV10 relaxed the best, and the other functionals took its lowest structure, which they relaxed again on metals and left as it was elsewhere, so another form may be lower in them. Each value is for the lowest structure found in which the adsorbate stays whole, counted from the clean slab and the free adsorbate, and is negative for binding. A member that reacted in every start, or in effect in its lowest structure, is missing. Reactions weren't searched for and no barrier was calculated, so a member with no remark on a lower product may be only metastable too. Members can also differ in their cell, as each one's coverage shows, and unlike surfaces in their slab's thickness and in how fully they're ended."], "members": [{"member": "TiF4", "note": "0.7 per nm²; no bond to the surface; its class is unchecked against measurements", "r²SCAN+rVV10": -0.3, "rev-vdW-DF2": -0.18, "RPBE-D3": -0.24, "HSE06-D3": -0.33, "ωB97M-V": -0.27}, {"member": "TiCl4", "note": "0.7 per nm²; no bond to the surface; its class is unchecked against measurements", "r²SCAN+rVV10": -0.34, "rev-vdW-DF2": -0.29, "RPBE-D3": -0.37, "HSE06-D3": -0.51, "ωB97M-V": -0.37}, {"member": "TiBr4", "note": "0.7 per nm²; no bond to the surface; its class is unchecked against measurements", "r²SCAN+rVV10": -0.38, "rev-vdW-DF2": -0.33, "RPBE-D3": -0.43, "HSE06-D3": -0.62, "ωB97M-V": -0.42}, {"member": "TiI4", "note": "0.7 per nm²; no bond to the surface; its class is unchecked against measurements", "r²SCAN+rVV10": -0.45, "rev-vdW-DF2": -0.39, "RPBE-D3": -0.52, "HSE06-D3": -0.78, "ωB97M-V": -0.51}, {"member": "Ti(OMe)4", "note": "0.7 per nm²; no bond to the surface; counted from the monomer, though its vapour can be largely dimers; its class is unchecked against measurements", "r²SCAN+rVV10": -0.56, "rev-vdW-DF2": -0.44, "RPBE-D3": -0.53, "HSE06-D3": -0.65, "ωB97M-V": -0.59}, {"member": "Ti(OiPr)4", "note": "0.7 per nm²; no bond to the surface; its class is unchecked against measurements", "r²SCAN+rVV10": -0.82, "rev-vdW-DF2": -0.7, "RPBE-D3": -0.84, "HSE06-D3": -0.99, "ωB97M-V": -0.9}], "agreement": {"margin": 0.05, "all methods": {"on_each_member's_sign": {"agree": 6, "disagree": 0}, "on_each_pair's_order": {"agree": 11, "disagree": 1, "too_close_to_tell": 3}}, "rev-vdW-DF2 against r²SCAN+rVV10": {"on_each_member's_sign": {"agree": 6, "disagree": 0}, "on_each_pair's_order": {"agree": 12, "disagree": 0, "too_close_to_tell": 3}, "mean_difference": 0.0867, "mean_absolute_difference_as_percent_of_the_mean_size": 18.2, "mean_absolute_difference_in_changes_between_members_as_percent_of_their_mean_size": 18.6}, "RPBE-D3 against r²SCAN+rVV10": {"on_each_member's_sign": {"agree": 6, "disagree": 0}, "on_each_pair's_order": {"agree": 12, "disagree": 0, "too_close_to_tell": 3}, "mean_difference": -0.0133, "mean_absolute_difference_as_percent_of_the_mean_size": 9.1, "mean_absolute_difference_in_changes_between_members_as_percent_of_their_mean_size": 27.0}, "HSE06-D3 against r²SCAN+rVV10": {"on_each_member's_sign": {"agree": 6, "disagree": 0}, "on_each_pair's_order": {"agree": 11, "disagree": 1, "too_close_to_tell": 3}, "mean_difference": -0.172, "mean_absolute_difference_as_percent_of_the_mean_size": 36.1, "mean_absolute_difference_in_changes_between_members_as_percent_of_their_mean_size": 58.6}, "ωB97M-V against r²SCAN+rVV10": {"on_each_member's_sign": {"agree": 6, "disagree": 0}, "on_each_pair's_order": {"agree": 13, "disagree": 0, "too_close_to_tell": 2}, "mean_difference": -0.035, "mean_absolute_difference_as_percent_of_the_mean_size": 9.5, "mean_absolute_difference_in_changes_between_members_as_percent_of_their_mean_size": 19.5}}}]}